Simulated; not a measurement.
{"material": "Fm-3m ScB₁₂(110) on P2₁/c Mg₃P₂O₈(011)", "family": "metals on semiconductors and insulators", "design": {"substrate": "Mg3P2O8", "film": "ScB12", "fit": 1}, "method": "One abrupt interface between two stoichiometric slabs in vacuum, at 0 K, with the film strained to the substrate. Indices are on the axes of each space group's standard setting. Each crystal was relaxed beforehand in r²SCAN+rVV10 in VASP. The learned potential PET-MAD ranked its faces and endings, and with D3 chose the arrangement, and but for magnetic metals and some other magnets set the film's thinning and inner displacements and each slab's far face, which DFT holds as they are. r²SCAN+rVV10 in our DFT code (PAW, 480 eV, dipole correction) relaxed up to 6 Å on each side of the interface, and the same atoms of each slab alone, for up to three pairs of endings. The values are those of the pair with the highest work of separation less the cost of its two cuts, which is the potential's less what the bare slabs gain in DFT. Band edges are those of the unstrained bulk crystals in HSE06, plus any spin–orbit shift from r²SCAN in VASP, lined up by the atoms' potentials in each slab's middle, and followed to the interface along any field there.", "check_against_measurements": {"summary": "The barriers were compared with published measurements on 249 pairs, whatever face was measured and with a pair's two barriers related by its measured gap, and were 0.45 eV off for electrons and 0.53 for holes (root mean square), with the largest misses on wide gaps. Their differences between two substrates under one metal beat predicting none, though for electrons only narrowly without the gaps of over 5 eV, but those between two metals on one substrate didn't: they were 0.44 eV off against 0.38, though 70% of those measured at 0.2 eV or more had the right sign. The works were compared with those of 62 pairs, mostly from liquid drops on ceramics or glass and then raised by 28% (the median by which the solid metals' calculated surface energies exceed their liquids' measured surface tensions), and were 0.76 J/m² too high on average, most of all on nitrides, SiC and diamond, and their differences were worse than predicting none (1.04 against 0.54 J/m²). The dipole is unchecked. Where two metals' barriers were calculated to differ by 0.65 eV or more, the measured difference was typically a third of that, so a ranking of metals is the calculation's, and may not hold in real contacts. The 25 electron barriers that were calculated at 0.6 eV or less, with 1.5 eV or more for holes, were 0.5 eV too low on average. About a fifth of the library was added after this comparison: most of its magnets, ordered alloys and semimetals, every crystal of over 24 atoms, and those with Pr, Nd or a noble gas. Eleven electron barriers with those metals, seven of them Cr's, were then 0.77 eV off, or 0.43 without Cr on BN, which was 2.2 eV too low. Three more were stopped unfinished.", "properties": {"electron barrier": {"bar": "missed, with an error in a change of substrate of 0.63 eV, against a bar of 0.40 and 1.31 for predicting no change", "least_change_taken_as_resolved": "0.65 eV"}, "hole barrier": {"bar": "missed, with an error in a change of substrate of 0.80 eV, against a bar of 0.40 and 1.71 for predicting no change", "least_change_taken_as_resolved": "0.8 eV"}}, "failed": {"a barrier's change between two metals on one substrate": "an error of 0.44 eV, against a bar of 0.40 and 0.38 for predicting no change", "work of separation": "an error in a change of 1.04 J/m², against a bar of 0.45 and 0.54 for predicting no change"}}, "known_limit": "Against measurements of liquid metals on crystals with a gap, this method's works of separation did worse than predicting no change. They are those of ideal, clean faces, and can be many times the measured ones, above all on diamond, SiC and nitrides.", "warnings": ["Only those faces of Mg₃P₂O₈ that have small cells were tried, so it may have one of lower energy.", "Nothing tests how far the two crystals would react in time, or whether this interface could be grown. Other faces, endings or oxygen contents can give very different values."], "caution": "Some of these results are doubtful; see the notes after them.", "substrate": {"formula": "Mg3P2O8", "space_group": "P2_1/c", "lattice_lengths_A": [5.07, 8.137, 8.786], "face": "(011)", "cells_in_the_ending": 1, "outer_planes_before_relaxing": "O, MgO at 1.0 Å, P at 1.3 Å, O₂ at 1.8 Å", "on_the_relaxed_bare_face": "each element's outermost atom lies at a depth of 0.0 Å for O, 0.9 Å for Mg and 1.2 Å for P", "hse06_gap_eV": 7.24, "r2scan_rvv10_gap_without_spin_orbit_coupling_eV": 5.93, "spin_orbit_coupling_included": false, "bare_ionisation_energy_eV": 9.14, "bare_electron_affinity_eV": 1.9}, "film": {"formula": "ScB12", "space_group": "Fm-3m", "lattice_lengths_A": [7.398, 7.398, 7.398], "face": "(110)", "cells_in_the_ending": 1, "outer_planes_before_relaxing": "B₅, B₅ at 0.9 Å, ScB₂ at 1.8 Å, B₅ at 2.6 Å", "on_the_relaxed_bare_face": "each element's outermost atom lies at a depth of 0.0 Å for B and 1.9 Å for Sc", "note": "The lattice lengths are the unstrained crystal's, and the bare levels the strained film's.", "bare_work_function_eV": 5.34}, "fit": "3 cells of ScB₁₂(110) on 2 of Mg₃P₂O₈(011), with [1-10] along [100], in 112.3 Å² and 364 atoms; the film is strained by +1.2% and −4.4% in the plane and +0.2% along its normal", "values": {"electron_barrier_eV": 2.56, "hole_barrier_eV": 4.68, "work_of_separation_J_per_m2": 0.86, "shortest_distance_across_A": 1.49, "interface_dipole_eV": 0.88}, "standard_errors": {}, "definitions": {"electron_barrier_eV": "The substrate's conduction edge less the Fermi level.", "hole_barrier_eV": "The Fermi level less the substrate's valence edge.", "work_of_separation_J_per_m2": "The energy to part the interface into two relaxed slabs, with the film still strained.", "shortest_distance_across_A": "The shortest distance between an atom of the substrate and one of the film.", "interface_dipole_eV": "How far joining raises the film's levels against the substrate's, from where a common vacuum level puts them."}, "search": ["the learned potential PET-MAD, with D3's dispersion, relaxed 32 placings of 2 pairs of endings, and has a work of separation of 1.00 J/m² for this one", "Mg₃P₂O₈ ends, before relaxing and in one cell of its face, in O, MgO at 1.0 Å, P at 1.3 Å, O₂ at 1.8 Å", "ScB₁₂ ends, before relaxing and in one cell of its face, in B₅, B₅ at 0.9 Å, ScB₂ at 1.8 Å, B₅ at 2.6 Å"], "other_endings": ["in the same DFT with ScB₁₂ ending in ScB₂, B₅ at 0.9 Å, B₅ at 1.7 Å, ScB₂ at 2.6 Å, which ranks 0.22 J/m² behind: electron barrier 2.63 eV, hole barrier 4.61 eV, dipole −0.69 eV and work of separation 0.68 J/m², with a bare work function of 3.83 eV for ScB₁₂ and B–O nearest across (its joined cell's furthest atom, of Mg, moved 0.99 Å)"], "bonding": "shortest distance across 1.49 Å (B–O, the film's atom first); contacts within 1.17 times their covalent radii and 0.7 Å of both atoms' shortest: B–O 3.6 per nm² at 1.49–1.59 Å, B–Mg 5.3 per nm² at 2.32–2.59 Å", "structure": {"cell_A": [[5.07, 0.0, 0.0], [-1.041, 22.155, 0.0], [0.0, 0.0, 48.0]], "symbols": "O Mg O P O O Mg O O O O P Mg Mg P O O O O Mg O O O P O Mg Mg O P O O O Mg O O O O P Mg Mg P O O O O Mg O O O P O Mg Mg O P O O O Mg O O O O P Mg Mg P O O O O Mg O O O P O Mg Mg O P O O O Mg O O O O P Mg Mg P O O O O Mg O O P O Mg O O Mg O P O O Mg O O O O P Mg Mg P O O O O Mg O O O P O Mg Mg O P O O O Mg O O O O P Mg Mg P O O O O Mg O O O P O Mg Mg O P O O O Mg O O O O P Mg Mg P O O O O Mg O O O P O Mg Mg O P O O O Mg O O O O P Mg Mg P O O O O Mg O O P O Mg O Sc B B B B B B B B B B B B Sc B B B B B B B B B B B B Sc B B B B B B B B B B B B Sc B B B B B B B B B B B B Sc B B B B B B B B B B B B Sc B B B B B B B B B B B B Sc B B B B B B B B B B B B Sc B B B B B B B B B B B B Sc B B B B B B B B B B B B Sc B B B B B B B B B B B B Sc B B B B B B B B B B B B Sc B B B B B B B B B B B B", "substrate_atoms": 208, "positions_from_the_learned_potential_A": [[1.07, 3.24, 7.24], [4.54, 2.6, 8.17], [1.57, 5.57, 8.19], [1.59, 4.06, 8.42], [3.04, 3.65, 8.81], [4.35, 0.88, 8.97], [0.91, 6.88, 9.34], [0.62, 3.67, 9.59], [4.2, 6.22, 10.03], [-0.21, 8.54, 10.03], [2.36, 8.02, 10.06], [4.37, 0.79, 10.49], [4.02, 4.17, 10.59], [1.25, 9.69, 10.76], [3.75, 7.59, 10.55], [0.72, 0.41, 10.98], [2.83, 10.84, 11.04], [3.89, 2.12, 11.16], [2.43, 4.83, 11.71], [2.19, 1.36, 11.93], [3.72, 7.57, 12.1], [-0.02, 4.79, 12.39], [1.09, 9.29, 12.7], [1.41, 4.38, 12.77], [1.44, 2.86, 12.96], [3.58, 5.83, 13.14], [4.47, 8.62, 13.56], [2.08, 0.48, 13.76], [1.58, 10.04, 13.96], [1.91, 5.09, 14.06], [2.99, 9.63, 14.36], [4.35, 6.91, 14.59], [1.31, 1.98, 14.75], [0.55, 9.62, 15.02], [4.71, 1.15, 15.54], [0.16, 3.51, 15.64], [2.79, 2.85, 15.7], [4.37, 6.84, 16.12], [4.03, 10.2, 16.13], [1.75, 4.66, 16.13], [4.2, 2.49, 16.14], [0.72, 6.47, 16.56], [3.35, 5.81, 16.62], [3.87, 8.17, 16.72], [2.43, 10.78, 17.24], [2.19, 7.34, 17.51], [4.23, 2.41, 17.67], [-0.01, 10.77, 17.9], [1.6, 4.23, 18.2], [1.41, 10.36, 18.3], [1.43, 8.84, 18.5], [4.11, 0.71, 18.69], [-0.08, 3.51, 19.09], [2.08, 6.46, 19.28], [2.1, 4.94, 19.48], [1.91, 11.07, 19.58], [3.51, 4.53, 19.88], [4.87, 1.81, 20.11], [1.31, 7.96, 20.27], [1.07, 4.52, 20.54], [4.71, 7.13, 21.06], [0.16, 9.49, 21.16], [2.79, 8.83, 21.22], [4.9, 1.74, 21.64], [4.55, 5.1, 21.65], [1.75, 10.64, 21.65], [4.2, 8.46, 21.66], [1.24, 1.37, 22.08], [3.87, 0.71, 22.14], [4.39, 3.07, 22.24], [2.95, 5.68, 22.76], [2.72, 2.24, 23.03], [4.23, 8.39, 23.19], [0.51, 5.67, 23.42], [1.6, 10.21, 23.72], [1.93, 5.26, 23.82], [1.95, 3.74, 24.02], [4.11, 6.69, 24.22], [-0.03, 9.4, 24.63], [2.58, 1.37, 24.81], [2.1, 10.89, 25.0], [2.43, 6.03, 25.07], [3.52, 10.44, 25.38], [-0.19, 7.7, 25.79], [1.83, 2.87, 25.81], [1.08, 10.43, 26.06], [0.12, 2.14, 26.56], [0.64, 4.5, 26.53], [3.27, 3.82, 26.79], [-0.21, 7.58, 27.34], [4.91, 0.14, 27.1], [2.24, 5.6, 26.99], [4.73, 3.5, 27.17], [1.21, 7.21, 27.85], [3.82, 6.53, 27.8], [4.34, 8.89, 27.96], [3.16, 0.85, 27.95], [2.79, 7.81, 29.11], [4.9, 3.53, 28.68], [0.75, 0.69, 28.88], [2.24, 0.66, 29.11], [1.99, 9.67, 29.94], [4.63, 2.16, 29.94], [2.56, 1.89, 30.09], [0.55, 14.32, 7.24], [4.02, 13.68, 8.17], [1.05, 16.64, 8.19], [1.07, 15.14, 8.42], [2.51, 14.72, 8.81], [3.83, 11.95, 8.97], [0.39, 17.95, 9.34], [0.09, 14.75, 9.59], [3.68, 17.3, 10.03], [-0.74, 19.62, 10.03], [1.84, 19.09, 10.06], [3.85, 11.87, 10.49], [3.5, 15.25, 10.59], [0.73, 20.77, 10.76], [3.23, 18.67, 10.55], [0.2, 11.48, 10.98], [2.31, 21.92, 11.04], [3.36, 13.2, 11.16], [1.91, 15.9, 11.71], [1.67, 12.43, 11.93], [3.2, 18.64, 12.1], [-0.54, 15.87, 12.39], [0.57, 20.37, 12.7], [0.89, 15.46, 12.77], [0.92, 13.94, 12.96], [3.06, 16.9, 13.14], [3.95, 19.69, 13.56], [1.56, 11.56, 13.76], [1.06, 21.11, 13.96], [1.39, 16.17, 14.06], [2.47, 20.71, 14.36], [3.83, 17.99, 14.59], [0.79, 13.06, 14.75], [0.03, 20.7, 15.02], [4.19, 12.23, 15.54], [-0.36, 14.59, 15.64], [2.27, 13.93, 15.7], [3.85, 17.91, 16.12], [3.51, 21.28, 16.13], [1.23, 15.74, 16.13], [3.68, 13.56, 16.14], [0.2, 17.55, 16.56], [2.83, 16.89, 16.62], [3.35, 19.25, 16.72], [1.91, 21.86, 17.24], [1.67, 18.42, 17.51], [3.71, 13.49, 17.67], [-0.53, 21.85, 17.9], [1.08, 15.31, 18.2], [0.89, 21.44, 18.3], [0.91, 19.92, 18.5], [3.59, 11.79, 18.69], [-0.6, 14.59, 19.09], [1.56, 17.54, 19.28], [1.58, 16.01, 19.48], [1.39, 22.14, 19.58], [2.99, 15.61, 19.88], [4.35, 12.89, 20.11], [0.79, 19.03, 20.27], [0.55, 15.6, 20.54], [4.19, 18.2, 21.06], [-0.36, 20.57, 21.16], [2.27, 19.91, 21.22], [4.37, 12.81, 21.64], [4.03, 16.18, 21.65], [1.23, 21.72, 21.65], [3.68, 19.54, 21.66], [0.72, 12.45, 22.08], [3.35, 11.79, 22.14], [3.87, 14.15, 22.24], [2.43, 16.76, 22.76], [2.19, 13.32, 23.03], [3.71, 19.46, 23.19], [-0.01, 16.75, 23.42], [1.08, 21.29, 23.72], [1.41, 16.34, 23.82], [1.43, 14.82, 24.02], [3.59, 17.76, 24.22], [-0.63, 20.55, 24.65], [2.08, 12.42, 24.85], [1.53, 22.0, 25.01], [1.89, 17.11, 25.08], [2.93, 21.57, 25.43], [-0.8, 18.86, 25.79], [1.28, 13.96, 25.81], [0.46, 21.61, 26.05], [-0.42, 13.2, 26.58], [0.13, 15.58, 26.63], [2.75, 14.95, 26.7], [-0.82, 18.86, 27.34], [4.5, 10.83, 27.1], [1.69, 16.79, 27.03], [4.17, 14.56, 27.17], [0.6, 18.52, 27.86], [3.2, 17.86, 27.86], [3.75, 20.22, 27.9], [2.92, 11.3, 28.18], [2.16, 19.39, 28.97], [4.18, 14.49, 28.68], [0.45, 11.36, 28.74], [1.85, 11.09, 29.22], [1.63, 21.51, 29.87], [4.15, 12.74, 29.41], [2.19, 12.2, 30.26], [3.15, 16.8, 40.66], [-0.12, 13.25, 40.67], [1.43, 12.88, 40.76], [1.03, 16.78, 39.92], [2.43, 14.15, 39.97], [4.35, 11.72, 40.11], [2.66, 12.01, 40.15], [4.02, 14.55, 40.3], [1.5, 15.36, 39.12], [0.13, 10.47, 39.31], [1.87, 10.8, 39.19], [-0.22, 15.76, 39.37], [3.76, 13.14, 39.23], [0.97, 13.01, 38.14], [2.3, 16.79, 38.35], [3.97, 16.77, 38.3], [3.62, 13.11, 37.49], [0.14, 10.59, 37.44], [1.64, 15.45, 37.39], [-0.08, 15.56, 37.5], [1.87, 10.74, 37.44], [4.38, 11.79, 36.6], [2.53, 14.26, 36.62], [4.26, 14.41, 36.55], [2.65, 11.91, 36.58], [0.85, 16.79, 36.58], [3.27, 16.81, 35.86], [0.2, 13.1, 35.77], [1.88, 13.06, 35.54], [0.65, 16.75, 34.83], [2.71, 14.49, 34.93], [-0.52, 11.97, 34.75], [2.86, 11.63, 34.96], [-0.66, 14.21, 34.8], [1.83, 15.7, 34.01], [0.4, 10.79, 33.8], [2.09, 10.37, 34.13], [0.08, 15.4, 33.92], [3.27, 13.07, 34.13], [1.03, 13.23, 33.21], [2.57, 16.82, 32.86], [-0.78, 16.65, 32.87], [3.38, 13.08, 32.49], [0.17, 10.52, 32.04], [1.82, 15.5, 32.07], [0.1, 15.23, 32.14], [1.83, 10.79, 32.49], [4.45, 12.06, 31.66], [3.03, 14.49, 31.61], [-0.56, 13.79, 31.47], [2.65, 11.91, 31.65], [0.71, 16.72, 31.62], [3.5, 9.41, 40.66], [0.22, 5.87, 40.67], [1.78, 5.5, 40.76], [1.38, 9.39, 39.92], [2.78, 6.76, 39.97], [4.69, 4.34, 40.11], [3.0, 4.62, 40.15], [4.36, 7.16, 40.3], [1.85, 7.98, 39.12], [0.47, 3.08, 39.31], [2.21, 3.42, 39.19], [0.12, 8.37, 39.37], [4.11, 5.75, 39.23], [1.32, 5.62, 38.14], [2.65, 9.4, 38.35], [4.32, 9.39, 38.3], [3.97, 5.72, 37.49], [0.49, 3.21, 37.44], [1.99, 8.07, 37.39], [0.26, 8.17, 37.5], [2.22, 3.35, 37.44], [4.72, 4.41, 36.6], [2.88, 6.87, 36.62], [4.6, 7.02, 36.55], [3.0, 4.52, 36.58], [1.2, 9.4, 36.58], [3.61, 9.36, 35.92], [0.5, 5.73, 35.74], [2.17, 5.7, 35.58], [0.91, 9.36, 34.83], [3.03, 7.08, 34.88], [4.82, 4.52, 34.78], [3.1, 4.37, 34.86], [-0.3, 6.92, 34.74], [2.13, 8.34, 34.06], [0.62, 3.33, 33.86], [2.34, 3.14, 34.04], [0.47, 8.04, 33.69], [3.78, 5.72, 33.99], [1.34, 5.66, 33.22], [2.83, 9.39, 32.87], [4.5, 9.42, 33.15], [4.01, 5.81, 32.28], [0.51, 3.07, 32.01], [1.88, 7.97, 32.3], [0.18, 8.51, 31.9], [2.22, 3.48, 32.31], [4.43, 4.27, 31.58], [2.72, 6.6, 31.37], [4.16, 7.36, 31.43], [2.87, 4.84, 31.47], [1.55, 9.49, 31.39], [3.84, 2.03, 40.66], [-0.47, 20.64, 40.67], [1.09, 20.27, 40.76], [1.73, 2.01, 39.92], [2.08, 21.54, 39.97], [4.0, 19.11, 40.11], [2.31, 19.39, 40.15], [3.67, 21.93, 40.3], [2.19, 0.59, 39.12], [-0.22, 17.85, 39.31], [1.52, 18.19, 39.19], [0.47, 0.99, 39.37], [3.42, 20.53, 39.23], [0.63, 20.4, 38.14], [2.99, 2.02, 38.35], [4.67, 2.0, 38.3], [3.27, 20.49, 37.49], [-0.21, 17.98, 37.44], [2.34, 0.68, 37.39], [0.61, 0.79, 37.5], [1.53, 18.12, 37.44], [4.03, 19.18, 36.6], [2.19, 21.64, 36.62], [3.91, 21.8, 36.55], [2.3, 19.29, 36.58], [1.55, 2.02, 36.58], [3.94, 2.08, 35.85], [-0.17, 20.48, 35.74], [1.49, 20.46, 35.57], [1.31, 2.0, 34.85], [2.36, 21.86, 34.91], [4.14, 19.28, 34.75], [2.44, 19.11, 34.86], [-0.99, 21.64, 34.75], [2.49, 0.94, 34.09], [0.0, 18.09, 33.81], [1.74, 17.83, 34.04], [0.81, 0.63, 33.75], [3.03, 20.49, 33.97], [0.6, 20.39, 33.18], [3.14, 2.05, 32.9], [4.8, 2.02, 33.16], [3.23, 20.53, 32.25], [-0.19, 18.05, 31.96], [2.2, 0.56, 32.42], [0.57, 1.09, 31.99], [1.53, 18.2, 32.31], [3.66, 19.05, 31.41], [1.94, 21.44, 31.39], [3.63, 21.98, 31.65], [2.15, 19.53, 31.43], [2.0, 2.0, 31.45]], "relaxed_positions_A": [[1.07, 3.24, 7.24], [4.54, 2.6, 8.17], [1.57, 5.57, 8.19], [1.59, 4.06, 8.42], [3.04, 3.65, 8.81], [4.35, 0.88, 8.97], [0.91, 6.88, 9.34], [0.62, 3.67, 9.59], [4.2, 6.22, 10.03], [-0.21, 8.54, 10.03], [2.36, 8.02, 10.06], [4.37, 0.79, 10.49], [4.02, 4.17, 10.59], [1.25, 9.69, 10.76], [3.75, 7.59, 10.55], [0.72, 0.41, 10.98], [2.83, 10.84, 11.04], [3.89, 2.12, 11.16], [2.43, 4.83, 11.71], [2.19, 1.36, 11.93], [3.72, 7.57, 12.1], [-0.02, 4.79, 12.39], [1.09, 9.29, 12.7], [1.41, 4.38, 12.77], [1.44, 2.86, 12.96], [3.58, 5.83, 13.14], [4.47, 8.62, 13.56], [2.08, 0.48, 13.76], [1.58, 10.04, 13.96], [1.91, 5.09, 14.06], [2.99, 9.63, 14.36], [4.35, 6.91, 14.59], [1.31, 1.98, 14.75], [0.55, 9.62, 15.02], [4.71, 1.15, 15.54], [0.16, 3.51, 15.64], [2.79, 2.85, 15.7], [4.37, 6.84, 16.12], [4.03, 10.2, 16.13], [1.75, 4.66, 16.13], [4.2, 2.49, 16.14], [0.72, 6.47, 16.56], [3.35, 5.81, 16.62], [3.87, 8.17, 16.72], [2.43, 10.78, 17.24], [2.19, 7.34, 17.51], [4.23, 2.41, 17.67], [-0.01, 10.77, 17.9], [1.6, 4.23, 18.2], [1.41, 10.36, 18.3], [1.43, 8.84, 18.5], [4.11, 0.71, 18.69], [-0.08, 3.51, 19.09], [2.08, 6.46, 19.28], [2.1, 4.94, 19.48], [1.91, 11.07, 19.58], [3.51, 4.53, 19.88], [4.87, 1.81, 20.11], [1.31, 7.96, 20.27], [1.07, 4.52, 20.54], [4.71, 7.13, 21.06], [0.16, 9.49, 21.16], [2.79, 8.83, 21.22], [4.9, 1.74, 21.64], [4.55, 5.1, 21.65], [1.75, 10.64, 21.65], [4.2, 8.46, 21.66], [1.24, 1.37, 22.08], [3.87, 0.71, 22.14], [4.39, 3.07, 22.24], [2.95, 5.68, 22.76], [2.72, 2.24, 23.03], [4.23, 8.39, 23.19], [0.51, 5.67, 23.42], [1.6, 10.21, 23.72], [1.93, 5.26, 23.82], [1.95, 3.74, 24.02], [4.11, 6.69, 24.22], [-0.04, 9.41, 24.64], [2.58, 1.37, 24.8], [2.09, 10.89, 25.01], [2.43, 6.02, 25.07], [3.5, 10.44, 25.38], [-0.19, 7.7, 25.77], [1.86, 2.87, 25.82], [1.06, 10.44, 26.06], [0.13, 2.14, 26.53], [0.66, 4.5, 26.51], [3.29, 3.82, 26.79], [-0.2, 7.59, 27.32], [4.9, 0.16, 27.13], [2.25, 5.61, 27.02], [4.75, 3.5, 27.16], [1.22, 7.25, 27.83], [3.84, 6.54, 27.8], [4.33, 8.9, 27.93], [3.12, 0.85, 27.95], [2.81, 7.88, 29.1], [4.94, 3.51, 28.66], [0.73, 0.71, 28.92], [2.23, 0.66, 29.14], [1.92, 9.68, 29.95], [4.6, 2.24, 29.98], [2.58, 1.88, 30.12], [0.55, 14.32, 7.24], [4.02, 13.68, 8.17], [1.05, 16.64, 8.19], [1.07, 15.14, 8.42], [2.51, 14.72, 8.81], [3.83, 11.95, 8.97], [0.39, 17.95, 9.34], [0.09, 14.75, 9.59], [3.68, 17.3, 10.03], [-0.74, 19.62, 10.03], [1.84, 19.09, 10.06], [3.85, 11.87, 10.49], [3.5, 15.25, 10.59], [0.73, 20.77, 10.76], [3.23, 18.67, 10.55], [0.2, 11.48, 10.98], [2.31, 21.92, 11.04], [3.36, 13.2, 11.16], [1.91, 15.9, 11.71], [1.67, 12.43, 11.93], [3.2, 18.64, 12.1], [-0.54, 15.87, 12.39], [0.57, 20.37, 12.7], [0.89, 15.46, 12.77], [0.92, 13.94, 12.96], [3.06, 16.9, 13.14], [3.95, 19.69, 13.56], [1.56, 11.56, 13.76], [1.06, 21.11, 13.96], [1.39, 16.17, 14.06], [2.47, 20.71, 14.36], [3.83, 17.99, 14.59], [0.79, 13.06, 14.75], [0.03, 20.7, 15.02], [4.19, 12.23, 15.54], [-0.36, 14.59, 15.64], [2.27, 13.93, 15.7], [3.85, 17.91, 16.12], [3.51, 21.28, 16.13], [1.23, 15.74, 16.13], [3.68, 13.56, 16.14], [0.2, 17.55, 16.56], [2.83, 16.89, 16.62], [3.35, 19.25, 16.72], [1.91, 21.86, 17.24], [1.67, 18.42, 17.51], [3.71, 13.49, 17.67], [-0.53, 21.85, 17.9], [1.08, 15.31, 18.2], [0.89, 21.44, 18.3], [0.91, 19.92, 18.5], [3.59, 11.79, 18.69], [-0.6, 14.59, 19.09], [1.56, 17.54, 19.28], [1.58, 16.01, 19.48], [1.39, 22.14, 19.58], [2.99, 15.61, 19.88], [4.35, 12.89, 20.11], [0.79, 19.03, 20.27], [0.55, 15.6, 20.54], [4.19, 18.2, 21.06], [-0.36, 20.57, 21.16], [2.27, 19.91, 21.22], [4.37, 12.81, 21.64], [4.03, 16.18, 21.65], [1.23, 21.72, 21.65], [3.68, 19.54, 21.66], [0.72, 12.45, 22.08], [3.35, 11.79, 22.14], [3.87, 14.15, 22.24], [2.43, 16.76, 22.76], [2.19, 13.32, 23.03], [3.71, 19.46, 23.19], [-0.01, 16.75, 23.42], [1.08, 21.29, 23.72], [1.41, 16.34, 23.82], [1.43, 14.82, 24.02], [3.59, 17.76, 24.22], [-0.65, 20.56, 24.66], [2.07, 12.42, 24.84], [1.52, 22.0, 25.01], [1.89, 17.11, 25.08], [2.92, 21.57, 25.44], [-0.8, 18.87, 25.79], [1.28, 13.96, 25.82], [0.45, 21.62, 26.05], [-0.44, 13.2, 26.53], [0.11, 15.59, 26.61], [2.73, 14.95, 26.73], [-0.83, 18.88, 27.34], [4.47, 10.85, 27.11], [1.67, 16.79, 27.03], [4.16, 14.56, 27.17], [0.59, 18.55, 27.87], [3.18, 17.88, 27.85], [3.73, 20.24, 27.88], [2.88, 11.3, 28.21], [2.14, 19.46, 28.96], [4.23, 14.46, 28.67], [0.41, 11.37, 28.73], [1.8, 11.12, 29.24], [1.63, 21.5, 29.88], [4.1, 12.72, 29.44], [2.11, 12.24, 30.26], [3.18, 16.81, 40.72], [-0.09, 13.26, 40.73], [1.46, 12.89, 40.83], [1.06, 16.79, 39.99], [2.46, 14.16, 40.03], [4.38, 11.73, 40.17], [2.69, 12.02, 40.22], [4.05, 14.56, 40.36], [1.53, 15.37, 39.18], [0.16, 10.48, 39.37], [1.9, 10.82, 39.25], [-0.19, 15.77, 39.43], [3.79, 13.15, 39.29], [1.0, 13.02, 38.21], [2.33, 16.8, 38.41], [4.0, 16.78, 38.36], [3.65, 13.12, 37.55], [0.17, 10.6, 37.5], [1.67, 15.46, 37.46], [-0.05, 15.57, 37.57], [1.9, 10.75, 37.51], [4.41, 11.8, 36.67], [2.57, 14.27, 36.68], [4.29, 14.42, 36.62], [2.68, 11.92, 36.64], [0.88, 16.8, 36.64], [3.32, 16.86, 35.88], [0.22, 13.1, 35.75], [1.91, 13.08, 35.56], [0.67, 16.77, 34.89], [2.73, 14.53, 34.98], [-0.55, 11.89, 34.83], [2.83, 11.65, 34.98], [-0.64, 14.27, 34.84], [1.87, 15.77, 34.1], [0.34, 10.7, 33.91], [2.08, 10.4, 34.14], [0.11, 15.45, 33.92], [3.28, 13.09, 34.2], [1.01, 13.11, 33.18], [2.56, 16.82, 32.85], [-0.81, 16.68, 32.83], [3.33, 13.09, 32.56], [0.21, 10.66, 32.13], [1.77, 15.45, 32.22], [0.06, 15.24, 32.13], [1.89, 10.78, 32.47], [4.43, 12.12, 31.65], [2.91, 14.42, 31.68], [-0.64, 13.86, 31.5], [2.69, 11.92, 31.62], [0.73, 16.74, 31.78], [3.53, 9.42, 40.72], [0.25, 5.88, 40.73], [1.81, 5.51, 40.83], [1.41, 9.41, 39.99], [2.81, 6.78, 40.03], [4.72, 4.35, 40.17], [3.03, 4.63, 40.22], [4.39, 7.18, 40.36], [1.88, 7.99, 39.18], [0.5, 3.09, 39.37], [2.24, 3.43, 39.25], [0.15, 8.38, 39.43], [4.14, 5.77, 39.29], [1.35, 5.64, 38.21], [2.68, 9.42, 38.41], [4.35, 9.4, 38.36], [4.0, 5.73, 37.55], [0.52, 3.22, 37.5], [2.02, 8.08, 37.46], [0.29, 8.18, 37.57], [2.25, 3.36, 37.51], [4.75, 4.42, 36.67], [2.91, 6.88, 36.68], [4.64, 7.04, 36.62], [3.03, 4.53, 36.64], [1.23, 9.41, 36.64], [3.65, 9.4, 35.89], [0.5, 5.74, 35.73], [2.17, 5.72, 35.64], [0.99, 9.36, 34.9], [3.04, 7.08, 34.93], [4.8, 4.46, 34.86], [3.09, 4.42, 34.89], [-0.31, 7.01, 34.82], [2.15, 8.32, 34.08], [0.59, 3.29, 33.94], [2.32, 3.23, 34.05], [0.46, 8.09, 33.76], [3.86, 5.74, 34.05], [1.36, 5.66, 33.23], [2.82, 9.39, 32.87], [4.47, 9.44, 33.04], [4.03, 5.78, 32.37], [0.52, 3.07, 32.06], [1.9, 7.96, 32.32], [0.22, 8.41, 31.94], [2.24, 3.47, 32.32], [4.45, 4.29, 31.55], [2.75, 6.57, 31.4], [4.19, 7.28, 31.42], [2.91, 4.82, 31.46], [1.54, 9.5, 31.44], [3.87, 2.04, 40.72], [-0.44, 20.65, 40.73], [1.12, 20.28, 40.83], [1.76, 2.02, 39.99], [2.11, 21.55, 40.03], [4.03, 19.12, 40.17], [2.34, 19.4, 40.22], [3.7, 21.95, 40.36], [2.22, 0.6, 39.18], [-0.19, 17.86, 39.37], [1.55, 18.2, 39.25], [0.5, 1.0, 39.43], [3.45, 20.54, 39.29], [0.66, 20.41, 38.21], [3.03, 2.03, 38.41], [4.7, 2.01, 38.36], [3.3, 20.5, 37.55], [-0.18, 17.99, 37.5], [2.37, 0.69, 37.46], [0.64, 0.8, 37.57], [1.56, 18.13, 37.51], [4.06, 19.19, 36.67], [2.22, 21.65, 36.68], [3.94, 21.81, 36.62], [2.33, 19.3, 36.64], [1.58, 2.03, 36.64], [3.97, 2.06, 35.83], [-0.18, 20.48, 35.76], [1.47, 20.46, 35.65], [1.44, 2.02, 34.91], [2.33, 21.81, 34.93], [4.13, 19.21, 34.82], [2.41, 19.14, 34.88], [-1.02, 21.73, 34.83], [2.46, 0.84, 34.11], [-0.02, 18.05, 33.9], [1.76, 17.82, 34.08], [0.76, 0.71, 33.85], [3.13, 20.49, 34.02], [0.58, 20.45, 33.28], [3.11, 2.05, 32.95], [4.76, 2.04, 33.16], [3.31, 20.51, 32.3], [-0.17, 18.11, 32.06], [2.23, 0.56, 32.43], [0.57, 1.11, 32.03], [1.56, 18.22, 32.31], [3.67, 19.04, 31.45], [1.96, 21.42, 31.44], [3.68, 21.96, 31.71], [2.16, 19.56, 31.48], [2.0, 2.0, 31.49]], "largest_force_eV_per_A": 0.111}, "notes_on_the_results": {"warnings": ["ScB₁₂ has few states at its Fermi level, which its faces, strain or doping can therefore move, and it's calculated without spin–orbit coupling."]}, "run_times": ["structure search with the learned potential PET-MAD and D3 (364 atoms): 2,093 s on 16 vCPUs (AMD EPYC).", "r²SCAN+rVV10 potentials and edges of a bulk crystal in our DFT code (26 atoms): 7 s on 16 vCPUs (AMD EPYC).", "HSE06 band edges of a bulk crystal in our DFT code (26 atoms): 28 s on 16 vCPUs (Intel Xeon).", "r²SCAN+rVV10 relaxation of a slab in our DFT code, 6 runs (156 to 364 atoms): 337 to 3,826 s each on 16 vCPUs (Intel Xeon).", "r²SCAN+rVV10 single point of a slab in our DFT code, 3 runs (208 to 364 atoms): 225 to 729 s each on 60 vCPUs (AMD EPYC, Intel Xeon).", "r²SCAN+rVV10 single point of a slab in our DFT code, 2 runs (156 atoms): 122 to 147 s each on 16 vCPUs (Intel Xeon)."]}